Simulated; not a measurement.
{"formula": "Ca5TaN5", "space_group": "Pbcm", "property": "band gap", "method": {"name": "HSE06, without phonons or spin–orbit coupling, but for the values that name the coupling", "program": "dft", "known_error": "In our tests on 150 semiconductors to which it gave 1 to 4 eV, HSE06 missed the measured gap by 0.3 eV on average, and was up to about 1 eV too narrow in ionic ones."}, "notes": ["The change that spin–orbit coupling makes to the gap is from HSE06 made self-consistent with it.", "Coordinates of k are in the reciprocal axes of the conventional cell."], "structure": {"cell": {"a": 6.134, "b": 16.931, "c": 6.88}, "sites": [["Ca", "4c", 0.0287, 0.25, 0], ["Ca", "4d", 0.177, 0.0806, 0.25], ["Ca", "4d", 0.4966, 0.2351, 0.25], ["Ca", "8e", 0.3099, 0.5798, 0.0059], ["Ta", "4d", 0.2601, 0.4066, 0.25], ["N", "4d", 0.0403, 0.9431, 0.25], ["N", "4d", 0.1517, 0.676, 0.25], ["N", "4d", 0.4635, 0.4935, 0.25], ["N", "8e", 0.3423, 0.1569, 0.5221]], "relaxed_in": "r²SCAN", "starting_structure": "a guess, made by putting other elements into another crystal's structure, and relaxing or resizing it with learned potentials"}, "values": {"band_gap_eV": 2.51, "gap_type": "indirect", "valence_top_at": "zone-boundary point k = (0.5, 0, 0)", "conduction_bottom_at": "Γ", "least_direct_gap_eV": 2.59, "least_direct_gap_at": "Γ", "band_gap_with_spin_orbit_eV": 2.51, "least_direct_gap_with_spin_orbit_eV": 2.59}, "ground_state": {"method": "r²SCAN", "program": "dft", "energy_above_hull_meV_per_atom": 0, "band_gap_eV": 1.98, "band_gap_with_spin_orbit_eV": 1.98, "magnetic_order": "none"}, "run_times": {"this_property": ["HSE06 single point with band energies (44 atoms, 18 k-points, bands at 6 k-points): 45 s on 32 vCPUs (AMD EPYC).", "HSE06 single point with band energies (44 atoms, 9 k-points, bands at 1 k-point): 27 s on 16 vCPUs (AMD EPYC).", "HSE06+SOC single point with band energies (44 atoms, 9 k-points, bands at 1 k-point): 2.3 min on 32 vCPUs (AMD EPYC).", "Together these used 1.8 vCPU-hours."]}}